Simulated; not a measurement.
{"material": "AuZn", "structure_type": "space group Pm-3m", "space_group": "Pm-3m (221)", "method": "Plane-wave PAW DFT, on a perfect, fully ordered crystal. r²SCAN, PBEsol and RPBE each relaxed it at 0 K within its space group, and searched its primitive cell for a lower electronic or magnetic state. Each keeps its own lattice. The main method is r²SCAN, whose lattice and moments any further method takes, with no such search. Spin–orbit coupling is left out unless it's named. The values are thermal means at 295 K over the interpolated bands' Fermi surface, of both spins. ρλ is the resistivity times the mean free path if every state has the same path, and at equal specularity and reflection a lower one usually means that walls and grain boundaries cost less. Its mean is that of the mean conductivity. The ballistic conductance is per area of the named plane. Sheets are counted in the double-zone scheme where the space group sticks bands together. These values have no lab check of their own.", "conventional_cell_by_method": {"r²SCAN": {"a_A": 3.1486}, "PBEsol": {"a_A": 3.1285}, "RPBE": {"a_A": 3.2213}}, "primitive_cell_in_r²SCAN": {"vectors_A": [[3.1486, 0.0, 0.0], [0.0, 3.1486, 0.0], [0.0, 0.0, 3.1486]], "fractional_sites": [["Au", 0.0, 0.0, 0.0], ["Zn", 0.5, 0.5, 0.5]]}, "doubts": ["Some of these results are doubtful; see the notes after them."], "by_method": {"r²SCAN": {"rho_lambda_1e-16_ohm_m2": 8.29, "ballistic_conductance_1e15_S_m2": {"(001)": 0.911, "(110)": 0.892, "(111)": 0.928, "mean over all planes": 0.905}, "area_of_both_spins_per_A2": 36.9, "mean_speed_1e5_m_s": 15.8, "states_per_eV_and_atom": 0.227}, "PBEsol": {"rho_lambda_1e-16_ohm_m2": 8.16, "ballistic_conductance_1e15_S_m2": {"(001)": 0.928, "(110)": 0.906, "(111)": 0.941, "mean over all planes": 0.92}, "area_of_both_spins_per_A2": 37.5, "mean_speed_1e5_m_s": 15.0, "states_per_eV_and_atom": 0.238}, "RPBE": {"rho_lambda_1e-16_ohm_m2": 8.49, "ballistic_conductance_1e15_S_m2": {"(001)": 0.892, "(110)": 0.869, "(111)": 0.905, "mean over all planes": 0.883}, "area_of_both_spins_per_A2": 36.0, "mean_speed_1e5_m_s": 14.8, "states_per_eV_and_atom": 0.253}, "r²SCAN with spin–orbit coupling": {"rho_lambda_1e-16_ohm_m2": 8.39, "ballistic_conductance_1e15_S_m2": {"(001)": 0.898, "(110)": 0.882, "(111)": 0.918, "mean over all planes": 0.894}, "area_of_both_spins_per_A2": 36.5, "mean_speed_1e5_m_s": 15.3, "states_per_eV_and_atom": 0.232}, "LAK": {"rho_lambda_1e-16_ohm_m2": 8.3, "ballistic_conductance_1e15_S_m2": {"(001)": 0.909, "(110)": 0.89, "(111)": 0.927, "mean over all planes": 0.903}, "area_of_both_spins_per_A2": 36.8, "mean_speed_1e5_m_s": 16.0, "states_per_eV_and_atom": 0.223}, "TASK": {"rho_lambda_1e-16_ohm_m2": 8.33, "ballistic_conductance_1e15_S_m2": {"(001)": 0.904, "(110)": 0.889, "(111)": 0.925, "mean over all planes": 0.901}, "area_of_both_spins_per_A2": 36.7, "mean_speed_1e5_m_s": 16.9, "states_per_eV_and_atom": 0.211}, "HSE06": {"rho_lambda_1e-16_ohm_m2": 8.32, "ballistic_conductance_1e15_S_m2": {"(001)": 0.904, "(110)": 0.888, "(111)": 0.928, "mean over all planes": 0.902}, "area_of_both_spins_per_A2": 36.8, "mean_speed_1e5_m_s": 17.4, "states_per_eV_and_atom": 0.205}}, "mean_rho_lambda": {"range_across_methods_as_percent_of_their_mean": 4.0, "over_copper's_in_the_same_functional": {"r²SCAN": 1.26, "PBEsol": 1.25, "RPBE": 1.23, "r²SCAN with spin–orbit coupling": 1.27, "LAK": 1.26, "TASK": 1.27, "HSE06": 1.26}}, "sheets_in_r²SCAN_at_0_K_with_at_least_1_percent_of_the_area": [{"copies": 1, "form": "open", "percent_of_the_area": 88.0, "mean_speed_1e5_m_s": 15.7}, {"copies": 1, "form": "closed, around holes", "percent_of_the_area": 12.0, "mean_speed_1e5_m_s": 16.0}], "percent_of_the_projected_states_within_0.1_eV_of_the_Fermi_level_in_r²SCAN": {"Au s": 20, "Au p": 22, "Au d": 13, "Zn s": 20, "Zn p": 23, "Zn d": 1}, "notes_on_the_results": {"doubts": ["In r²SCAN and r²SCAN with spin–orbit coupling the program warned that its phonons hadn't converged with their meshes.", "Its lattice has imaginary harmonic phonons at 295 K in PBEsol, RPBE and r²SCAN with spin–orbit coupling, of up to 1.6i meV. Whether the real crystal keeps this structure wasn't calculated."]}, "run_times": ["r²SCAN relaxation of the crystal, with a search for lower electronic states, in the DFT code (2 atoms): 28 s on 32 vCPUs (Intel Xeon).", "PBEsol relaxation of the crystal, with a search for lower electronic states, in the DFT code (2 atoms): 14 s on 32 vCPUs (AMD EPYC).", "RPBE relaxation of the crystal, with a search for lower electronic states, in the DFT code (2 atoms): 22 s on 32 vCPUs (Intel Xeon).", "r²SCAN Fermi surface, in the DFT code (2 atoms): 6 s on 16 vCPUs (Intel Xeon 6975P-C).", "PBEsol Fermi surface, in the DFT code (2 atoms): 6 s on 16 vCPUs (AMD EPYC 9755).", "RPBE Fermi surface, in the DFT code (2 atoms): 10 s on 16 vCPUs (Intel Xeon).", "r²SCAN with spin–orbit coupling Fermi surface, in the DFT code (2 atoms): 26 s on 16 vCPUs (Intel Xeon).", "LAK Fermi surface, in the DFT code (2 atoms): 7 s on 16 vCPUs (Intel Xeon 6975P-C).", "TASK Fermi surface, in the DFT code (2 atoms): 10 s on 16 vCPUs (AMD EPYC 9755).", "HSE06 Fermi surface, in the DFT code (2 atoms): 11 s on 16 vCPUs (Intel Xeon 6975P-C)."]}